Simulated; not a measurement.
{"property": "migration barrier, by several methods", "host": "Ge", "host_structure": "diamond-cubic", "defect": "interstitial Ar", "charge": 0, "unpaired_electrons": 0, "definition": "The highest point of the lowest path that was found on which the guest can travel without end in at least one direction, counted from the defect's lowest form (a form is a relaxed local minimum), at a fixed charge and spin. As for diffusion in equilibrium, the path needn't pass through that form, though a guest that starts there has to get out of it first. The guest may take a host atom's site while that atom stays beside it (within 3.3 Å for the lowest form, unless the path has a lower one, and about 4.7 Å on the way, or 0.3 Å more in the larger cell). It leaves out the energy to form the defect, and any trapping at others. That path is r²SCAN's, for travel in all three dimensions. Only this charge was tried. It needn't be the stable one at a given Fermi level.", "in_every_method": "The structures are r²SCAN's, in fixed supercells on the host's r²SCAN lattice, and the other methods' values are at those. A method shares the doubts of those that it builds on. There is no zero-point, thermal or spin–orbit term, and the two functionals have no added dispersion term. The values are for supercells with no spin polarisation, and a state with opposite moments on two parts of the defect can be lower.", "check_against_measurements": "The measured barriers were of guests and vacancies, mostly in silicon, all under 2.1 eV, and none of a halogen. RPA+ and CCSD(T) came no nearer than r²SCAN. The search can miss a lower form or path, which no later method would mend, and a measured barrier can include trapping or be along a harder direction.", "methods": [{"method": "r²SCAN", "program": "dft", "how": "Plane-wave PAW DFT, on the host's r²SCAN lattice, with the supercell fixed and all atoms free. Forms were relaxed from many starts and joined by climbing-image elastic bands, in r²SCAN at 420 eV, in 64 sites with 2×2×2 k-points. The search then went on from its low forms and hops in 216 sites with one mean-value k-point. In all it took 49 relaxations and 39 bands in r²SCAN. r²SCAN's barrier is from single points on the deciding structures, at 520 eV with 2×2×2 k-points. Those runs were made earlier, and aren't among the times below.", "known_error": "It missed 20 measured barriers in covalent semiconductors by 0.11 eV on average (at worst 0.75 too low).", "barrier_eV": 1.26}, {"method": "HSE06", "program": "dft", "how": "r²SCAN's value, plus the change from r²SCAN to HSE06 in self-consistent single points, in 64 sites at 520 eV with 2×2×2 k-points.", "known_error": "It missed 20 measured barriers in covalent semiconductors by 0.14 eV on average (at worst 0.76 too low).", "barrier_eV": 1.33}, {"method": "RPA+ on r²SCAN's orbitals", "program": "dft", "how": "r²SCAN's value, plus the change from r²SCAN to exact exchange with random-phase correlation and a local short-range correction, evaluated once on r²SCAN's orbitals. That is for the whole cell of 64 sites at 500 eV, without the cores' correlation, at the one k-point (½, ½, 0).", "known_error": "It missed 19 measured barriers in covalent semiconductors by 0.11 eV on average (at worst 0.78 too low). Another k-point moved its change by up to 0.24 eV in a test with a small gap, and by 0.03 or less in four others.", "barrier_eV": 1.3, "each_run_with_its_scf": ["32.6 minutes on 32 vCPUs, with 25 GiB", "33.7 minutes on 32 vCPUs, with 26 GiB"]}, {"method": "RPA+ on HSE06's orbitals", "program": "dft", "how": "HSE06's value, plus the change from HSE06 to exact exchange with random-phase correlation and a local short-range correction, evaluated once on HSE06's orbitals. That is for the whole cell of 64 sites at 500 eV, without the cores' correlation, at the one k-point (½, ½, 0).", "known_error": "It missed 20 measured barriers in covalent semiconductors by 0.11 eV on average (at worst 0.77 too low). Other k-points moved its change by up to 0.05 eV in five hops in Si and Ge.", "doubts": ["Some of these results are doubtful; see the notes after them."], "barrier_eV": 1.31, "each_run_with_its_scf": ["38.2 minutes on 32 vCPUs, with 33 GiB", "42.2 minutes on 32 vCPUs, with 33 GiB"], "notes_on_the_results": {"doubts": ["The program warned of gap_may_close, as given below."]}}, {"method": "CCSD(T) embedded in RPA+", "program": "dft", "how": "The value in RPA+ on HSE06's orbitals, plus the change when coupled cluster with singles, doubles and perturbative triples replaces it for a region around the defect, in the same cell and at the same k-point. It keeps about 8 to 11 virtual natural orbitals for each occupied one, with an MP2 correction for more. The rest of the crystal stays in RPA+.", "known_error": "It missed 20 measured barriers in covalent semiconductors by 0.11 eV on average (at worst 0.73 too low). A larger region or more virtual orbitals moved it by up to 0.03 eV in five simple closed-shell hops.", "why_null": "It wasn't run, since a region of whole shells, with all the nearest neighbours of the atoms that change, would have over about 48 occupied orbitals, the limit that was set for these machines' memory.", "barrier_eV": null}], "warnings_in_those_runs": {"gap_may_close": "In an SCF for embedding: The band gap may be spurious or overestimated because this calculation uses exact exchange with too few k-points."}, "structures": {"about": "r²SCAN's places in the smaller cell, in Å, of the atoms near the change, at the minimum and then at the saddle, where like atoms are paired by nearness. The saddle needn't lie beside the minimum, so the arrows needn't show a single hop, and an atom's periodic image may be nearer to the guest than the place that is shown.", "unit_cell_ang": [[5.675, 0.0, 0.0], [0.0, 5.675, 0.0], [0.0, 0.0, 5.675]], "supercell_ang": [[0.0, -11.35, 0.0], [-11.35, 0.0, 0.0], [0.0, 0.0, -11.35]], "atoms": ["Ar 0.00 0.00 0.00 → -0.71 -0.71 0.71", "Ge 1.53 -1.53 1.53 → 1.62 -1.56 1.55", "Ge 0.00 -2.92 0.00 → 0.14 -3.04 -0.14", "Ge -2.92 0.00 0.00 → -3.04 0.14 -0.14", "Ge -1.53 -1.53 -1.53 → -1.56 -1.56 -1.62", "Ge -1.53 1.53 1.53 → -1.56 1.62 1.56", "Ge 0.00 0.00 2.92 → 0.14 0.14 3.04", "Ge 1.53 1.53 -1.53 → 1.35 1.35 -1.35", "Ge 2.92 0.00 0.00 → 2.85 -0.05 0.05", "Ge 0.00 0.00 -2.92 → -0.05 -0.05 -2.85", "Ge 0.00 2.92 0.00 → -0.05 2.85 0.05"]}, "run_times": ["r²SCAN single point, in the DFT code, 2 runs (65 atoms): 29 to 31 s each on 16 vCPUs (AMD EPYC).", "HSE06 single point, in the DFT code, 2 runs (65 atoms): 169 to 205 s each on 16 vCPUs (AMD EPYC).", "RPA+ single point on r²SCAN's orbitals, in the DFT code, 2 runs (65 atoms): 1,957 to 2,021 s each on 32 vCPUs (AMD EPYC).", "RPA+ single point on HSE06's orbitals, in the DFT code, 2 runs (65 atoms): 2,292 to 2,536 s each on 32 vCPUs (AMD EPYC)."]}